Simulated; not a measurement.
{"title": "Ordered monolayers of R–SO₃H (R = 1H,1H,2H,2H-perfluorodecyl) on bare monoclinic ZrO₂(001)", "method": "Plane-wave PAW DFT in VASP 6.6.1, at 0 K with no vibrations. rev-vdW-DF2 relaxed the structures, and r²SCAN+rVV10, optB88-vdW and BEEF-vdW are single points on those. The three vdW-DFs use VASP's recommended PAW datasets at 500 eV, and r²SCAN+rVV10 harder ones at 600 eV. The single points have real-space projectors, a dipole correction and on a metal a finer mesh of k-points than the relaxations. Smearing is Gaussian, of 0.15 eV on a metal and otherwise 0.03, and energies are extrapolated to none. At each density, rigid molecules with extended chains were packed from random starts, the learned potential PET-MAD-S with D3 relaxed and varied the best of those, and DFT relaxed the lowest few. The free molecule is the lowest of up to four conformers, with its chain extended. A second search on the potential began from the lowest arrangements of the heads and their protons that it had found with ethyl tails.", "known_errors": "This kind of calculation missed our marks against measured monolayers, each of which was compared at its measured density, or else at the one with the lowest energy per molecule. For 33 layers the change of work function was off by 0.5 to 0.6 eV (69 to 87%, by the functional), mostly too negative, which is about as poor as guessing one value. Only 8 of those were measured from a clean face, and there rev-vdW-DF2 was off by 0.4 eV (56%). The tilts of 22 were off by 23° (109%), mostly too large. The thicknesses of 13 were off by 18%, and the densities of 18 by 19%, both mostly too small. The energies are unchecked. A second, harder search of 55 random layers found a packing over 0.1 eV lower for 3 of them, by up to 0.3 eV (16%). It moved their changes of work function, which depend strongly on the packing, by about 0.14 eV (12%) on average, and by up to 1.6 eV. Finer k-points moved 16 layers' energies by at most 0.02 eV (0.3% on average). The layer is a perfect crystal with at most three molecules in its cell, on a flat face. So small a cell can space the heads unevenly, which overstates a layer's crowding. A real layer has disordered chains, domains and pinholes, and may rebuild the face, as thiolates do on Cu, Ag and Au by binding adatoms. The search started from the stated form of the head, with acidic protons free to move, so another form may be lower. No barrier to forming the layer, or to its falling apart, was calculated. The energies leave out the entropy that a gas loses on binding, and any solvent, so they don't by themselves say which density forms. ", "face": {"name": "bare monoclinic ZrO₂(001)", "made": "The slab was cut from the bulk crystal, with 4 trilayers, of which the lowest is held. Its back is bare and relaxed. It keeps the lattice constants of r²SCAN+rVV10, and was relaxed again in each layer's own cell.", "reference": "In some cells the clean face takes another form, which in rev-vdW-DF2 lowers its energy by 0.14 eV per nm², and changes its work function by +0.34 eV. The energies and changes of work function all count from that form, whose gain per area and vacuum level are from runs in one such cell."}, "molecule": {"formula": "C₁₀H₅F₁₇O₃S", "smiles": "OS(=O)(=O)CCC(F)(F)C(F)(F)C(F)(F)C(F)(F)C(F)(F)C(F)(F)C(F)(F)C(F)(F)F", "R": "1H,1H,2H,2H-perfluorodecyl"}, "equation": "R–SO₃H → RSO₃* + H*", "notation": "* marks what is on the face, and a negative energy is downhill from the clean face and the gas. The H* is on one of the face's anions. A tilt is from the face's normal, and the thickness runs from the clean face's highest atom to each molecule's highest, both other than H, and is averaged over the cell's molecules. The change of work function is that of the vacuum level over the face, against that under the slab. It leaves out band bending.", "layers": [{"molecules_per_nm²": 3.73, "area_per_molecule_Å²": 26.8, "molecules_in_the_cell": 1, "k_points": "3×3", "energy_of_the_equation_per_molecule_eV": {"rev-vdW-DF2": -3.37, "r²SCAN+rVV10": -3.82, "optB88-vdW": -4.07, "BEEF-vdW": -2.99}, "energy_per_area_in_rev-vdW-DF2_eV_per_nm²": -12.6, "change_of_work_function_eV": {"rev-vdW-DF2": 0.43, "r²SCAN+rVV10": 0.45, "optB88-vdW": 0.43, "BEEF-vdW": 0.52}, "tilt_of_each_tail_degrees": [22], "thickness_Å": 14.5, "gauche_bonds_within_the_cell's_tails": 0, "each_molecule's_bonds_to_the_face_Å": ["O–Zr 2.37, O–Zr 2.43, O–Zr 2.45"], "packings_relaxed_with_the_potential": 215, "DFT's_other_packings_above_it_eV_per_molecule": [0.0, 0.02, 0.07]}, {"molecules_per_nm²": 2.48, "area_per_molecule_Å²": 40.2, "molecules_in_the_cell": 2, "k_points": "2×3", "energy_of_the_equation_per_molecule_eV": {"rev-vdW-DF2": -3.39, "r²SCAN+rVV10": -3.83, "optB88-vdW": -3.99, "BEEF-vdW": -3.09}, "energy_per_area_in_rev-vdW-DF2_eV_per_nm²": -8.4, "change_of_work_function_eV": {"rev-vdW-DF2": -0.58, "r²SCAN+rVV10": -0.56, "optB88-vdW": -0.58, "BEEF-vdW": -0.51}, "tilt_of_each_tail_degrees": [44, 54], "thickness_Å": 11.4, "gauche_bonds_within_the_cell's_tails": 0, "each_molecule's_bonds_to_the_face_Å": ["O–Zr 2.17, O–Zr 2.34", "O–Zr 2.14, O–Zr 2.35"], "packings_relaxed_with_the_potential": 442, "DFT's_other_packings_above_it_eV_per_molecule": [0.0, 0.17, 0.25], "notes_on_the_results": {"doubts": ["One of the face's O has moved by 2.1 Å under the layer, and the values include that change of the face."]}}, {"molecules_per_nm²": 1.86, "area_per_molecule_Å²": 53.7, "molecules_in_the_cell": 1, "k_points": "2×3", "energy_of_the_equation_per_molecule_eV": {"rev-vdW-DF2": -3.45, "r²SCAN+rVV10": -3.91, "optB88-vdW": -4.02, "BEEF-vdW": -3.2}, "energy_per_area_in_rev-vdW-DF2_eV_per_nm²": -6.4, "change_of_work_function_eV": {"rev-vdW-DF2": -0.68, "r²SCAN+rVV10": -0.67, "optB88-vdW": -0.69, "BEEF-vdW": -0.62}, "tilt_of_each_tail_degrees": [61], "thickness_Å": 9.6, "gauche_bonds_within_the_cell's_tails": 0, "each_molecule's_bonds_to_the_face_Å": ["O–Zr 2.13, O–Zr 2.37"], "packings_relaxed_with_the_potential": 234, "DFT's_other_packings_above_it_eV_per_molecule": [0.03, 0.28], "notes_on_the_results": {"doubts": ["One of the face's O has moved by 1.8 Å under the layer, and the values include that change of the face."]}}], "between_the_densities": {"molecules_per_nm²_with_the_lowest_energy_per_molecule": {"rev-vdW-DF2": 1.86, "r²SCAN+rVV10": 1.86, "optB88-vdW": 3.73, "BEEF-vdW": 1.86}, "one_density_is_within_0.05_eV_of_the_lowest_in_every_method": true, "energy_of_each_added_molecule_eV": {"from 1.86 to 2.48 per nm²": {"rev-vdW-DF2": -3.2, "r²SCAN+rVV10": -3.6, "optB88-vdW": -3.9, "BEEF-vdW": -2.8}, "from 2.48 to 3.73 per nm²": {"rev-vdW-DF2": -3.3, "r²SCAN+rVV10": -3.8, "optB88-vdW": -4.2, "BEEF-vdW": -2.8}}, "note": "An added molecule's energy is a small difference between two layers, which magnifies their errors several times."}, "structure_of_one_layer": {"molecules_per_nm²": 3.73, "cell_Å": [[5.128, 0.0, 0.0], [0.0, 5.232, 0.0], [0.0, 0.0, 42.0]], "atoms_Å": ["O 4.07 3.73 1.00 held", "O 1.31 1.07 1.24 held", "Zr 2.83 5.00 1.90 held", "Zr 0.12 2.43 2.08 held", "O 1.55 3.73 2.69 held", "O 3.70 1.30 2.99 held", "O 3.97 3.99 3.60", "O 0.92 1.59 4.00", "Zr 2.51 2.82 4.50", "Zr 4.82 0.21 4.84", "O 1.27 4.19 5.34", "O 3.25 1.31 5.77", "O 3.65 3.88 6.22", "O 0.49 0.97 6.73", "Zr 2.12 4.97 7.18", "Zr 4.39 2.39 7.51", "O 0.91 3.56 7.99", "O 2.83 1.30 8.44", "O 3.25 3.97 8.90", "O 0.02 1.63 9.41", "Zr 1.72 2.69 9.85", "Zr 3.93 0.22 10.21", "O 0.60 4.32 10.68", "O 2.29 1.06 10.94", "O -1.99 3.57 11.53", "S -1.22 2.81 12.64", "O -0.39 3.72 13.39", "O -0.49 1.65 12.07", "C -2.48 2.17 13.74", "C -1.77 1.43 14.87", "C -2.77 0.95 15.91", "F -3.55 2.00 16.34", "F -3.63 0.01 15.36", "C -2.06 0.30 17.14", "F -1.47 -0.86 16.70", "F -1.07 1.16 17.54", "C -2.95 -0.03 18.39", "F -3.52 1.13 18.82", "F -3.93 -0.89 17.99", "C -2.16 -0.67 19.59", "F -1.16 0.19 19.95", "F -1.62 -1.85 19.17", "C -3.04 -0.96 20.87", "F -4.02 -1.84 20.53", "F -3.61 0.21 21.28", "C -2.23 -1.56 22.08", "F -1.65 -2.73 21.68", "F -1.24 -0.68 22.42", "C -3.08 -1.85 23.36", "F -4.05 -2.76 23.06", "F -3.66 -0.70 23.79", "C -2.26 -2.43 24.57", "F -1.65 -3.59 24.24", "F -1.34 -1.55 25.00", "F -3.13 -2.67 25.58", "H -3.04 3.05 14.09", "H -3.13 1.52 13.14", "H -1.22 0.55 14.50", "H -1.05 2.09 15.38", "H 1.23 5.03 11.03"]}, "run_times": ["rev-vdW-DF2 relaxation of a molecule in VASP, with the learned potential PET-MAD-S choosing the steps, 3 runs (36 atoms): 554 to 1,291 s each on 32 vCPUs (AMD EPYC).", "single points of a molecule in VASP, in rev-vdW-DF2, optB88-vdW, BEEF-vdW (36 atoms): 1,272 s on 32 vCPUs (AMD EPYC).", "single points of a molecule in VASP, in r²SCAN+rVV10 (36 atoms): 409 s on 32 vCPUs (Intel Xeon).", "search over packings with the learned potential PET-MAD-S and D3, 13 runs (36 to 84 atoms): 143 to 691 s each on 16 vCPUs (AMD EPYC, Intel Xeon).", "rev-vdW-DF2 relaxation in VASP, with the learned potential PET-MAD-S choosing the steps, 13 runs (60 to 144 atoms): 330 to 3,408 s each on 32 vCPUs (AMD EPYC, Intel Xeon).", "rev-vdW-DF2 relaxation in VASP, with the learned potential PET-MAD-S choosing the steps, 5 runs (24 to 48 atoms): 339 to 848 s each on 16 vCPUs (AMD EPYC, Intel Xeon).", "single points in VASP, in rev-vdW-DF2, optB88-vdW, BEEF-vdW, 4 runs (60 to 144 atoms): 347 to 1,950 s each on 32 vCPUs (AMD EPYC, Intel Xeon).", "single points in VASP, in r²SCAN+rVV10, 6 runs (24 to 144 atoms): 274 to 2,731 s each on 32 vCPUs (AMD EPYC, Intel Xeon).", "single points in VASP, in rev-vdW-DF2, with spin, 3 runs (60 to 144 atoms): 370 to 1,935 s each on 32 vCPUs (AMD EPYC, Intel Xeon).", "single points in VASP, in rev-vdW-DF2, optB88-vdW, BEEF-vdW, 2 runs (24 to 48 atoms): 311 to 590 s each on 16 vCPUs (AMD EPYC).", "search over packings with the learned potential PET-MAD-S and D3, 7 runs (96 to 144 atoms): 882 to 2,123 s each on 32 vCPUs (AMD EPYC, Intel Xeon)."]}